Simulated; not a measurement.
{"material": "P4₂/mnm MoO₂(001) on P2₁3 RuSi(100)", "family": "metals on semiconductors and insulators", "design": {"substrate": "RuSi", "film": "MoO2 P4_2/mnm", "fit": 1}, "method": "One abrupt interface between two stoichiometric slabs in vacuum, at 0 K, with the film strained to the substrate. Indices are on the axes of each space group's standard setting. Each crystal was relaxed beforehand in r²SCAN+rVV10 in VASP. The learned potential PET-MAD ranked its faces and endings, and with D3 chose the arrangement, and but for magnetic metals and some other magnets set the film's thinning and inner displacements and each slab's far face, which DFT holds as they are. r²SCAN+rVV10 in our DFT code (PAW, 480 eV, dipole correction) relaxed up to 6 Å on each side of the interface, and the same atoms of each slab alone, for up to three pairs of endings. The values are those of the pair with the highest work of separation less the cost of its two cuts, which is the potential's less what the bare slabs gain in DFT. Band edges are those of the unstrained bulk crystals in HSE06, plus any spin–orbit shift from r²SCAN in VASP, lined up by the atoms' potentials in each slab's middle, and followed to the interface along any field there.", "check_against_measurements": {"summary": "The barriers were compared with published measurements on 249 pairs, whatever face was measured and with a pair's two barriers related by its measured gap, and were 0.45 eV off for electrons and 0.53 for holes (root mean square), with the largest misses on wide gaps. Their differences between two substrates under one metal beat predicting none, though for electrons only narrowly without the gaps of over 5 eV, but those between two metals on one substrate didn't: they were 0.44 eV off against 0.38, though 70% of those measured at 0.2 eV or more had the right sign. The works were compared with those of 62 pairs, mostly from liquid drops on ceramics or glass and then raised by 28% (the median by which the solid metals' calculated surface energies exceed their liquids' measured surface tensions), and were 0.76 J/m² too high on average, most of all on nitrides, SiC and diamond, and their differences were worse than predicting none (1.04 against 0.54 J/m²). The dipole is unchecked. Where two metals' barriers were calculated to differ by 0.65 eV or more, the measured difference was typically a third of that, so a ranking of metals is the calculation's, and may not hold in real contacts. The 25 electron barriers that were calculated at 0.6 eV or less, with 1.5 eV or more for holes, were 0.5 eV too low on average. About a fifth of the library was added after this comparison: most of its magnets, ordered alloys and semimetals, every crystal of over 24 atoms, and those with Pr, Nd or a noble gas. Eleven electron barriers with those metals, seven of them Cr's, were then 0.77 eV off, or 0.43 without Cr on BN, which was 2.2 eV too low. Three more were stopped unfinished.", "properties": {"electron barrier": {"bar": "missed, with an error in a change of substrate of 0.63 eV, against a bar of 0.40 and 1.31 for predicting no change", "least_change_taken_as_resolved": "0.65 eV"}, "hole barrier": {"bar": "missed, with an error in a change of substrate of 0.80 eV, against a bar of 0.40 and 1.71 for predicting no change", "least_change_taken_as_resolved": "0.8 eV"}}, "failed": {"a barrier's change between two metals on one substrate": "an error of 0.44 eV, against a bar of 0.40 and 0.38 for predicting no change", "work of separation": "an error in a change of 1.04 J/m², against a bar of 0.45 and 0.54 for predicting no change"}}, "known_limit": "Against measurements of liquid metals on crystals with a gap, this method's works of separation did worse than predicting no change. They are those of ideal, clean faces, and can be many times the measured ones, above all on diamond, SiC and nitrides.", "warnings": ["MoO₂ is taken to have no magnetic order, and so has no spin here, whether or not r²SCAN would give it a moment.", "Nothing tests how far the two crystals would react in time, or whether this interface could be grown. Other faces, endings or oxygen contents can give very different values."], "caution": "Some of these results are doubtful; see the notes after them.", "substrate": {"formula": "RuSi", "space_group": "P2_13", "lattice_lengths_A": [4.701, 4.701, 4.701], "face": "(100)", "cells_in_the_ending": 1, "outer_planes_before_relaxing": "RuSi, RuSi at 1.1 Å, RuSi at 2.4 Å", "on_the_relaxed_bare_face": "each element's outermost atom lies at a depth of 0.0 Å for Ru and 0.0 Å for Si", "hse06_gap_eV": 0.7, "r2scan_rvv10_gap_without_spin_orbit_coupling_eV": 0.3, "spin_orbit_coupling_included": true, "bare_ionisation_energy_eV": 4.97, "bare_electron_affinity_eV": 4.27}, "film": {"formula": "MoO2", "space_group": "P4_2/mnm", "lattice_lengths_A": [4.912, 4.912, 2.706], "face": "(001)", "cells_in_the_ending": 1, "outer_planes_before_relaxing": "MoO₂, MoO₂ at 1.4 Å, MoO₂ at 2.7 Å", "on_the_relaxed_bare_face": "each element's outermost atom lies at a depth of 0.0 Å for O and 0.3 Å for Mo", "note": "The lattice lengths are the unstrained crystal's, and the bare levels the strained film's.", "bare_work_function_eV": 4.25}, "fit": "1 cell of MoO₂(001) on 1 of RuSi(100), with [100] along [010], in 22.1 Å² and 67 atoms; the film is strained by −4.3% and −4.3% in the plane and +5.2% along its normal", "values": {"electron_barrier_eV": 0.42, "hole_barrier_eV": 0.28, "work_of_separation_J_per_m2": 2.97, "shortest_distance_across_A": 1.74, "interface_dipole_eV": -0.44}, "standard_errors": {}, "definitions": {"electron_barrier_eV": "The substrate's conduction edge less the Fermi level.", "hole_barrier_eV": "The Fermi level less the substrate's valence edge.", "work_of_separation_J_per_m2": "The energy to part the interface into two relaxed slabs, with the film still strained.", "shortest_distance_across_A": "The shortest distance between an atom of the substrate and one of the film.", "interface_dipole_eV": "How far joining raises the film's levels against the substrate's, from where a common vacuum level puts them."}, "search": ["the learned potential PET-MAD, with D3's dispersion, relaxed 32 placings, and has a work of separation of 3.01 J/m² for this one", "RuSi ends, before relaxing and in one cell of its face, in RuSi, RuSi at 1.1 Å, RuSi at 2.4 Å", "MoO₂ ends, before relaxing and in one cell of its face, in MoO₂, MoO₂ at 1.4 Å, MoO₂ at 2.7 Å"], "other_endings": [], "bonding": "shortest distance across 1.74 Å (O–Si, the film's atom first); contacts within 1.17 times their covalent radii and 0.7 Å of both atoms' shortest: O–Si 4.5 per nm² at 1.74 Å, O–Ru 4.5 per nm² at 2.02 Å, Mo–Ru 9.0 per nm² at 2.58–2.83 Å, Mo–Si 4.5 per nm² at 2.76 Å", "structure": {"cell_A": [[4.701, 0.0, 0.0], [0.0, 4.701, 0.0], [0.0, 0.0, 48.0]], "symbols": "Ru Si Si Ru Ru Si Si Ru Ru Si Si Ru Ru Si Si Ru Ru Si Si Ru Ru Si Si Ru Ru Si Si Ru Ru Si Si Ru Ru Si Si Ru Ru Si Si Ru Mo O O Mo O O Mo O O Mo O O Mo O O Mo O O Mo O O Mo O O Mo O O", "substrate_atoms": 40, "positions_from_the_learned_potential_A": [[0.49, 2.01, 6.52], [2.88, 2.8, 6.55], [0.42, 4.34, 7.24], [2.85, 0.48, 7.4], [1.84, 2.91, 8.73], [4.28, 1.94, 8.74], [1.95, 0.43, 9.61], [4.15, 4.15, 9.75], [0.55, 1.79, 10.97], [2.77, 2.77, 11.12], [0.41, 4.29, 11.94], [2.92, 0.56, 12.09], [1.79, 2.92, 13.32], [4.29, 1.94, 13.47], [1.94, 0.41, 14.29], [4.14, 4.14, 14.44], [0.56, 1.79, 15.67], [2.76, 2.76, 15.82], [0.41, 4.29, 16.64], [2.92, 0.56, 16.8], [1.79, 2.92, 18.02], [4.29, 1.94, 18.17], [1.94, 0.41, 18.99], [4.14, 4.14, 19.15], [0.56, 1.79, 20.37], [2.76, 2.76, 20.52], [0.41, 4.29, 21.34], [2.92, 0.56, 21.5], [1.79, 2.92, 22.72], [4.29, 1.94, 22.87], [1.93, 0.42, 23.69], [4.15, 4.14, 23.83], [0.55, 1.8, 25.07], [2.75, 2.79, 25.2], [0.4, 4.25, 26.04], [2.85, 0.56, 26.09], [1.88, 2.83, 27.45], [4.35, 1.89, 27.53], [1.71, 0.47, 28.38], [4.11, 4.24, 28.3], [3.06, 2.34, 41.16], [1.79, 1.04, 41.48], [4.32, 3.64, 41.48], [0.71, 4.69, 40.04], [2.0, 3.34, 39.94], [4.11, 1.34, 39.94], [3.06, 2.34, 38.63], [1.73, 0.97, 38.63], [4.38, 3.71, 38.63], [0.7, 4.69, 37.3], [2.06, 3.31, 37.12], [4.05, 1.37, 37.12], [3.05, 2.34, 35.68], [1.71, 0.98, 35.68], [4.4, 3.7, 35.68], [0.71, 4.69, 34.2], [1.98, 3.31, 34.33], [4.12, 1.36, 34.33], [3.06, 2.33, 33.03], [1.81, 0.95, 32.86], [4.3, 3.72, 32.88], [0.67, 0.0, 31.59], [2.04, 3.22, 31.43], [4.03, 1.43, 31.42], [3.04, 2.43, 29.94], [1.69, 0.87, 30.07], [4.37, 3.77, 30.24]], "relaxed_positions_A": [[0.49, 2.01, 6.52], [2.88, 2.8, 6.55], [0.42, 4.34, 7.24], [2.85, 0.48, 7.4], [1.84, 2.91, 8.73], [4.28, 1.94, 8.74], [1.95, 0.43, 9.61], [4.15, 4.15, 9.75], [0.55, 1.79, 10.97], [2.77, 2.77, 11.12], [0.41, 4.29, 11.94], [2.92, 0.56, 12.09], [1.79, 2.92, 13.32], [4.29, 1.94, 13.47], [1.94, 0.41, 14.29], [4.14, 4.14, 14.44], [0.56, 1.79, 15.67], [2.76, 2.76, 15.82], [0.41, 4.29, 16.64], [2.92, 0.56, 16.8], [1.79, 2.92, 18.02], [4.29, 1.94, 18.17], [1.94, 0.41, 18.99], [4.14, 4.14, 19.15], [0.56, 1.79, 20.37], [2.76, 2.76, 20.52], [0.41, 4.29, 21.34], [2.92, 0.56, 21.5], [1.79, 2.92, 22.72], [4.29, 1.94, 22.87], [1.93, 0.42, 23.7], [4.14, 4.14, 23.82], [0.54, 1.79, 25.06], [2.75, 2.78, 25.21], [0.4, 4.26, 26.04], [2.88, 0.57, 26.13], [1.84, 2.86, 27.43], [4.35, 1.87, 27.59], [1.72, 0.47, 28.42], [4.07, 4.2, 28.36], [3.11, 2.35, 41.19], [1.84, 1.04, 41.51], [4.38, 3.65, 41.51], [0.76, 4.7, 40.07], [2.05, 3.35, 39.97], [4.16, 1.35, 39.97], [3.11, 2.35, 38.66], [1.78, 0.98, 38.66], [4.43, 3.72, 38.66], [0.75, 4.7, 37.33], [2.11, 3.32, 37.15], [4.1, 1.38, 37.15], [3.1, 2.35, 35.72], [1.76, 0.98, 35.71], [4.45, 3.71, 35.71], [0.76, 4.7, 34.24], [2.08, 3.38, 34.37], [4.13, 1.31, 34.38], [3.11, 2.33, 33.08], [1.75, 1.06, 32.9], [4.43, 3.65, 32.92], [0.72, 0.0, 31.62], [2.15, 3.3, 31.52], [4.01, 1.36, 31.51], [3.05, 2.44, 29.95], [1.67, 0.94, 30.1], [4.48, 3.69, 30.27]], "largest_force_eV_per_A": 0.068}, "notes_on_the_results": {"warnings": ["Alone, the slab of RuSi has states deep in its gap, as a face that isn't fully reconstructed does. Its bare levels, the dipole and the work may therefore be far from a real surface's, and so may the line-up where the crystals hardly bond."]}, "run_times": ["structure search with the learned potential PET-MAD and D3 (67 atoms): 166 s on 16 vCPUs (AMD EPYC).", "r²SCAN+rVV10 potentials and edges of a bulk crystal in our DFT code (8 atoms): 6 s on 16 vCPUs (AMD EPYC).", "HSE06 band edges of a bulk crystal in our DFT code (8 atoms): 9 s on 16 vCPUs (AMD EPYC).", "r²SCAN+rVV10 relaxation of a slab in our DFT code, 3 runs (27 to 67 atoms): 19 to 135 s each on 16 vCPUs (AMD EPYC).", "r²SCAN+rVV10 single point of a slab in our DFT code, 3 runs (27 to 67 atoms): 16 to 120 s each on 16 vCPUs (AMD EPYC)."]}